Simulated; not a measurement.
{"formula": "Co5AuS8", "space_group": "F-43m", "property": "orbital make-up of the electronic states", "method": {"name": "r²SCAN, with Löwdin's projections of the states", "program": "our DFT code", "known_error": "In our tests on 61 crystals, our DFT code and VASP agreed within 0.05 eV on a centre and 1 point on a share nine times in ten, but another choice of orbitals often changes a share by 10 to 60% of itself, and typically moves a centre by 0.1 eV, or by 0.3 for an early metal's d and 0.7 for a metal's p."}, "notes": ["Our DFT code projects the states on free atoms' orbitals, made orthogonal by Löwdin's method, and our own script averages over energy, so counts and shares are approximate.", "A shell's centre is the mean energy of the middle 80% of its filled states, over all its element's atoms, and its marks are the means around their 10% and 90% points. Its count includes its share of the bonds, so a formally empty shell has one too.", "Energies are from the Fermi level, and states are counted down to −12 eV, or −17 for S 3p. A shell may have gaps between its marks, so its centre is a mean and needn't be a level. Weight in a distant band can pull a mark far out, and the centre too.", "Densities of states are of both spins, and are converged to about 5%, except beside narrow peaks and in dips. Those at the Fermi level are averaged over about 0.1 eV, so beside a steep edge they take in its tail.", "The rest of the states lies in shells that aren't named, such as most elements' outer s, or in no orbital, as between the atoms. Most metals' empty p shells aren't projected on, so their neighbours' counts and shares take in part of that weight.", "These states are calculated without spin–orbit coupling, which would split Au 5d.", "The remaining notes are on the crystal's structure and ground state.", "Without a U, r²SCAN can turn an insulating sulfide or selenide with moments into a metal, as r²SCAN did GaV₄S₈ in our tests, though most such metals had no gap in HSE06 either.", "r²SCAN can give a metal moments that are too large, or that the real one lacks, and can choose the wrong order."], "caution": "The crystal's structure or ground state is in some doubt; see the notes after the results.", "structure": {"cell": {"a": 9.559}, "sites": [["Au", "4a", 0, 0, 0], ["Co", "4c", 0.25, 0.25, 0.25], ["Co", "16e", 0.6257, 0.6257, 0.6257], ["S", "16e", 0.3865, 0.3865, 0.3865], ["S", "16e", 0.8572, 0.8572, 0.8572]], "relaxed_in": "r²SCAN", "starting_structure": "a guess, made by putting other elements into a known structure and scaling its cell"}, "values": {"filled_shells": {"Au 5d": {"electrons_per_atom": 9.4, "centre_eV": -4.38, "lower_mark_eV": -6.4, "upper_mark_eV": -1.8}, "Co 3d": {"electrons_per_atom": 7.6, "centre_eV": -1.98, "lower_mark_eV": -4.5, "upper_mark_eV": -0.7}, "S 3p": {"electrons_per_atom": 4.5, "centre_eV": -4.1, "lower_mark_eV": -6.6, "upper_mark_eV": -1.1}}, "states_at_the_fermi_level_per_eV_per_atom": 0.29, "mean_states_per_eV_per_atom_in_ranges_from_the_fermi_level": {"−1.5 to 0 eV": 1.19, "−0.3 to 0 eV": 0.54, "0 to 0.3 eV": 0.2, "0 to 1.5 eV": 0.3}, "shares_at_the_fermi_level_percent": {"S 3p": 51, "Co 3d": 39, "Au 5d": 6, "the rest": 4}, "states_at_the_fermi_level_per_eV_per_atom_of_its_element": {"Au 5d": 0.24, "Co 3d": 0.32, "S 3p": 0.26}}, "ground_state": {"method": "r²SCAN", "program": "our DFT code", "energy_above_hull_meV_per_atom": 40, "magnetic_order": "ferromagnetic"}, "notes_on_the_results": {"notes": ["Within 1.5 eV of the Fermi level the density of states, per eV and atom and averaged over about 0.1 eV, is highest (2.86) at −1.20 eV. It stays above half of that from −1.43 to −1.07 eV. Within 1.5 eV of the Fermi level it is lowest (0.084) at +0.45 eV.", "The remaining notes are on the crystal's structure and ground state.", "The Co ions lie on a symmetry axis and, by a rough count from the net moment, may have their d level partly filled. Uniform strains that split it led to no clearly lower state, but no run started from a Jahn–Teller distortion that alternates from ion to ion. So r²SCAN could have missed a gap that needs such a distortion, or an order of the orbitals or charges."]}, "run_times": {"this_property": ["Our DFT code, r²SCAN single point with density of states (14 atoms, 7×7×7 k-mesh, 12×12×12 k-mesh for the density of states, spin-polarised): 51 s on 16 vCPUs (AMD EPYC)."]}}